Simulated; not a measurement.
{"material": "Fm-3m BaF₂(110) on Fm-3m NiO(100)", "family": "junctions of semiconductors and insulators", "design": {"substrate": "NiO", "film": "BaF2", "fit": 1}, "method": "One abrupt interface between two stoichiometric slabs in vacuum, at 0 K, with the film strained to the substrate. Indices are on the axes of each space group's standard setting. Each crystal was relaxed beforehand in r²SCAN+rVV10 in VASP. The learned potential PET-MAD ranked its faces and endings, and with D3 chose the arrangement, and but for magnetic metals and some other magnets set the film's thinning and inner displacements and each slab's far face, which DFT holds as they are. r²SCAN+rVV10 in our DFT code (PAW, 480 eV, dipole correction) relaxed up to 6 Å on each side of the interface, and the same atoms of each slab alone, for up to three pairs of endings. The values are those of the pair with the highest work of separation less the cost of its two cuts, which is the potential's less what the bare slabs gain in DFT. Band edges are those of the unstrained bulk crystals in HSE06, plus any spin–orbit shift from r²SCAN in VASP, lined up by the atoms' potentials in each slab's middle, and followed to the interface along any field there.", "check_against_measurements": {"summary": "The valence offsets were compared with published measurements on 103 pairs, whatever face was measured, and the conduction offsets on 40, many of them derived from measured gaps. They were 0.91 and 0.93 eV off (root mean square). Half of the valence offsets were within 0.38 eV, but 19 missed by over 1 eV, and the worst by 3.9 eV. Sorted afterwards, those with a face that is said to be made neutral by a partly filled plane, or with a warning of a field, did no better than predicting no change, and those with a gap of over 6 eV were about 1.2 eV off. The work and the dipole are unchecked. About a fifth of the library was added after this comparison: most of its magnets, ordered alloys and semimetals, every crystal of over 24 atoms, and those with Pr, Nd or a noble gas.", "properties": {"valence offset": {"bar": "missed, with a mean error in a change of 0.92 eV, against a bar of 0.35 and 1.76 for predicting no change", "least_change_taken_as_resolved": "0.95 eV"}, "conduction offset": {"bar": "missed, with a mean error in a change of 0.70 eV, against a bar of 0.35 and 1.42 for predicting no change", "least_change_taken_as_resolved": "0.95 eV"}}}, "known_limit": "Our DFT code often warns that a k-mesh, which is shifted off Γ, lacks the crystal's symmetry. For 107 bulk crystals with that warning, the HSE06 gaps were within 0.1 eV of VASP's. Its effect on the slabs is untested.", "warnings": ["HSE06 can miss a magnet's gap by over 1 eV. It makes those of iron(III)'s and chromium(III)'s oxides too wide, and those of manganese(II)'s compounds too narrow.", "Nothing tests how far the two crystals would react in time, or whether this interface could be grown. Other faces, endings or oxygen contents can give very different values."], "substrate": {"formula": "NiO", "space_group": "Fm-3m", "lattice_lengths_A": [4.149, 4.149, 4.149], "face": "(100)", "cells_in_the_ending": 1, "outer_planes_before_relaxing": "Ni₂O₂, Ni₂O₂ at 2.1 Å", "on_the_relaxed_bare_face": "each element's outermost atom lies at a depth of 0.0 Å for O and 0.0 Å for Ni", "space_group_note": "The group is that without the spins. The cell was relaxed in a magnetic order of lower symmetry.", "hse06_gap_eV": 4.63, "r2scan_rvv10_gap_without_spin_orbit_coupling_eV": 2.4, "spin_orbit_coupling_included": false, "bare_ionisation_energy_eV": 6.06, "bare_electron_affinity_eV": 1.44}, "film": {"formula": "BaF2", "space_group": "Fm-3m", "lattice_lengths_A": [6.155, 6.155, 6.155], "face": "(110)", "cells_in_the_ending": 1, "outer_planes_before_relaxing": "BaF₂, BaF₂ at 2.2 Å", "on_the_relaxed_bare_face": "each element's outermost atom lies at a depth of 0.0 Å for F and 0.0 Å for Ba", "note": "The lattice lengths are the unstrained crystal's, and the bare levels the strained film's.", "hse06_gap_eV": 8.84, "r2scan_rvv10_gap_without_spin_orbit_coupling_eV": 7.31, "spin_orbit_coupling_included": true, "bare_ionisation_energy_eV": 8.09, "bare_electron_affinity_eV": -0.75}, "fit": "2 cells of BaF₂(110) on 3 of NiO(100), with [001] along [01-1], in 51.6 Å² and 162 atoms; the film is strained by +1.2% and −4.8% in the plane and +1.9% along its normal", "values": {"valence_offset_eV": -3.87, "conduction_offset_eV": 0.34, "work_of_separation_J_per_m2": 0.71, "shortest_distance_across_A": 2.31, "interface_dipole_eV": -1.84, "alignment": "straddling (type I), with the lower conduction edge in NiO and the higher valence edge in NiO"}, "standard_errors": {}, "definitions": {"valence_offset_eV": "The film's valence edge less the substrate's.", "conduction_offset_eV": "The film's conduction edge less the substrate's.", "work_of_separation_J_per_m2": "The energy to part the interface into two relaxed slabs, with the film still strained.", "shortest_distance_across_A": "The shortest distance between an atom of the substrate and one of the film.", "interface_dipole_eV": "How far joining raises the film's levels against the substrate's, from where a common vacuum level puts them."}, "search": ["the learned potential PET-MAD, with D3's dispersion, relaxed 32 placings, and has a work of separation of 0.82 J/m² for this one", "NiO ends, before relaxing and in one cell of its face, in Ni₂O₂, Ni₂O₂ at 2.1 Å", "BaF₂ ends, before relaxing and in one cell of its face, in BaF₂, BaF₂ at 2.2 Å", "the potential has no spin, and was given Mg in place of Ni"], "other_endings": [], "bonding": "shortest distance across 2.31 Å (F–Ni, the film's atom first); contacts within 1.17 times their covalent radii and 0.7 Å of both atoms' shortest: Ba–O 5.8 per nm² at 2.60–2.87 Å, Ba–Ni 3.9 per nm² at 3.05 Å", "magnetism": ["bulk NiO is antiferromagnetic, with 1.6 µB on Ni, which came lowest from 3 collinear starts in VASP's r²SCAN before it was relaxed, by 170 meV for each magnetic atom; longer and non-collinear orders weren't tried, and the real crystal's may differ", "in our DFT code's spheres, which differ from VASP's, its magnetic atoms nearest the interface have 1.5 to 1.6 µB on Ni, against 1.6 µB on Ni at the bare face; inside the slab they have 1.6 µB on Ni", "NiO's cells are counted as magnetic ones, and its slab's moments needn't cancel", "with spins started as in the bulk, the joined cell has 0.0 µB, and its parts 0.0"], "moments_of_the_structures_atoms_bohr_magnetons": [1.56, 0.06, -1.56, -0.06, 1.58, -0.03, -1.58, 0.03, 1.56, -0.0, -1.56, 0.0, 1.57, -0.0, -1.57, 0.0, 1.57, -0.0, -1.57, 0.0, 1.57, -0.0, -1.57, 0.0, 1.55, -0.0, -1.55, 0.0, 1.56, 0.05, -1.57, -0.05, 1.48, -0.05, -1.48, 0.05, 1.56, 0.06, -1.56, -0.06, 1.58, -0.03, -1.58, 0.03, 1.56, -0.0, -1.56, 0.0, 1.57, -0.0, -1.57, 0.0, 1.57, 0.0, -1.57, -0.0, 1.57, 0.0, -1.57, -0.0, 1.57, -0.01, -1.57, 0.0, 1.57, 0.02, -1.58, -0.02, 1.59, -0.06, -1.59, 0.06, 1.56, 0.06, -1.56, -0.06, 1.58, -0.03, -1.58, 0.03, 1.56, -0.0, -1.56, 0.0, 1.57, -0.0, -1.57, 0.0, 1.57, -0.0, -1.57, 0.0, 1.57, 0.0, -1.57, -0.0, 1.57, -0.0, -1.57, 0.0, 1.56, 0.02, -1.57, -0.02, 1.59, -0.05, -1.59, 0.05, -0.0, -0.0, -0.0, 0.0, -0.0, -0.0, -0.0, 0.0, -0.0, 0.0, -0.0, 0.0, 0.0, 0.0, -0.0, 0.0, -0.0, 0.0, 0.0, 0.0, -0.0, -0.0, -0.0, -0.0, -0.0, -0.02, 0.02, -0.0, -0.0, -0.0, 0.0, -0.0, 0.0, -0.0, 0.0, 0.0, 0.0, 0.0, -0.0, 0.0, -0.0, 0.0, 0.0, 0.0, -0.0, 0.0, 0.0, -0.0, -0.0, -0.0, 0.0, -0.0, -0.02, 0.02], "structure": {"cell_A": [[0.0, 5.862, 0.0], [-8.809, 0.0, 0.0], [0.0, 0.0, 50.4]], "symbols": "Ni O Ni O Ni O Ni O Ni O Ni O Ni O Ni O Ni O Ni O Ni O Ni O Ni O Ni O Ni O Ni O Ni O Ni O Ni O Ni O Ni O Ni O Ni O Ni O Ni O Ni O Ni O Ni O Ni O Ni O Ni O Ni O Ni O Ni O Ni O Ni O Ni O Ni O Ni O Ni O Ni O Ni O Ni O Ni O Ni O Ni O Ni O Ni O Ni O Ni O Ni O Ni O Ni O Ni O Ba F F Ba F F Ba F F Ba F F Ba F F Ba F F Ba F F Ba F F Ba F F Ba F F Ba F F Ba F F Ba F F Ba F F Ba F F Ba F F Ba F F Ba F F", "substrate_atoms": 108, "positions_from_the_learned_potential_A": [[-5.88, 5.84, 6.71], [-4.41, 1.44, 6.7], [-5.88, 2.91, 6.71], [-4.41, 4.37, 6.69], [-4.41, 1.44, 8.81], [-5.88, 2.91, 8.83], [-4.41, 4.37, 8.81], [-5.87, 5.84, 8.82], [-5.87, 2.91, 10.91], [-4.41, 4.37, 10.93], [-5.87, 5.84, 10.91], [-4.41, 1.44, 10.93], [-4.4, 4.37, 13.02], [-5.87, 5.84, 13.02], [-4.4, 1.44, 13.02], [-5.87, 2.91, 13.02], [-5.87, 5.84, 15.09], [-4.4, 1.45, 15.09], [-5.87, 2.91, 15.09], [-4.4, 4.38, 15.09], [-4.4, 1.45, 17.17], [-5.87, 2.92, 17.17], [-4.4, 4.38, 17.17], [-5.87, 5.85, 17.17], [-5.87, 2.91, 19.27], [-4.39, 4.38, 19.25], [-5.87, 5.85, 19.26], [-4.39, 1.45, 19.25], [-4.36, 4.38, 21.34], [-5.87, 5.85, 21.28], [-4.37, 1.45, 21.37], [-5.87, 2.91, 21.28], [-5.87, 5.8, 23.27], [-4.48, 1.45, 23.47], [-5.87, 2.96, 23.26], [-4.45, 4.38, 23.39], [-2.94, 5.84, 6.71], [-1.47, 1.44, 6.7], [-2.94, 2.91, 6.71], [-1.47, 4.37, 6.69], [-1.47, 1.44, 8.81], [-2.94, 2.91, 8.83], [-1.47, 4.37, 8.81], [-2.94, 5.84, 8.82], [-2.94, 2.91, 10.91], [-1.47, 4.37, 10.93], [-2.94, 5.84, 10.91], [-1.47, 1.44, 10.93], [-1.47, 4.37, 13.02], [-2.94, 5.84, 13.02], [-1.47, 1.44, 13.02], [-2.94, 2.91, 13.02], [-2.94, 5.84, 15.09], [-1.47, 1.45, 15.09], [-2.94, 2.91, 15.09], [-1.47, 4.38, 15.09], [-1.47, 1.45, 17.17], [-2.94, 2.92, 17.17], [-1.47, 4.38, 17.17], [-2.94, 5.85, 17.17], [-2.92, 2.91, 19.3], [-1.47, 4.38, 19.26], [-2.92, 5.85, 19.29], [-1.47, 1.45, 19.26], [-1.47, 4.38, 21.5], [-2.92, 5.85, 21.39], [-1.47, 1.45, 21.5], [-2.92, 2.91, 21.39], [-3.01, 5.81, 23.68], [-1.47, 1.45, 23.66], [-3.01, 2.95, 23.67], [-1.47, 4.38, 23.6], [-0.0, 5.84, 6.71], [-7.34, 1.44, 6.7], [-0.0, 2.91, 6.71], [-7.34, 4.37, 6.69], [-7.34, 1.44, 8.81], [-0.0, 2.91, 8.83], [-7.34, 4.37, 8.81], [-0.0, 5.84, 8.82], [-0.0, 2.91, 10.91], [-7.34, 4.37, 10.93], [-0.0, 5.84, 10.91], [-7.34, 1.44, 10.93], [-7.34, 4.37, 13.02], [-8.81, 5.84, 13.02], [-7.34, 1.44, 13.02], [-8.81, 2.91, 13.02], [-8.81, 5.84, 15.09], [-7.34, 1.45, 15.09], [-8.81, 2.91, 15.09], [-7.34, 4.38, 15.09], [-7.34, 1.45, 17.17], [-8.81, 2.92, 17.17], [-7.34, 4.38, 17.17], [-8.81, 5.85, 17.17], [-0.02, 2.91, 19.3], [-7.35, 4.38, 19.25], [-0.02, 5.85, 19.3], [-7.35, 1.45, 19.25], [-7.38, 4.38, 21.34], [-0.01, 5.86, 21.39], [-7.37, 1.45, 21.37], [-0.01, 2.91, 21.39], [-8.73, 5.81, 23.68], [-7.26, 1.45, 23.47], [-8.73, 2.95, 23.67], [-7.29, 4.38, 23.39], [-1.47, 1.47, 43.64], [-3.67, 2.85, 43.69], [-3.67, 0.08, 43.71], [-3.68, 4.4, 41.59], [-1.47, 0.02, 41.53], [-1.47, 2.91, 41.53], [-1.47, 1.47, 39.3], [-3.67, 2.94, 39.32], [-3.67, 5.85, 39.32], [-3.67, 4.4, 37.08], [-1.47, 0.01, 37.08], [-1.47, 2.93, 37.08], [-1.47, 1.47, 34.87], [-3.67, 2.94, 34.87], [-3.67, 5.86, 34.87], [-3.67, 4.4, 32.65], [-1.47, 0.01, 32.65], [-1.47, 2.93, 32.65], [-1.47, 1.46, 30.52], [-3.7, 2.94, 30.35], [-3.7, 5.85, 30.35], [-3.68, 4.39, 28.15], [-1.47, 5.8, 28.33], [-1.47, 2.99, 28.33], [-1.46, 1.46, 26.31], [-3.53, 2.91, 25.77], [-3.52, 5.86, 25.77], [-5.88, 1.47, 43.64], [-8.08, 2.85, 43.69], [-8.08, 0.08, 43.71], [-8.08, 4.4, 41.59], [-5.88, 0.02, 41.53], [-5.88, 2.91, 41.53], [-5.88, 1.47, 39.3], [-8.08, 2.94, 39.32], [-8.08, 5.85, 39.32], [-8.08, 4.4, 37.08], [-5.88, 0.01, 37.08], [-5.88, 2.93, 37.08], [-5.88, 1.47, 34.87], [-8.08, 2.94, 34.87], [-8.08, 5.86, 34.87], [-8.08, 4.4, 32.65], [-5.88, 0.01, 32.65], [-5.88, 2.93, 32.65], [-5.88, 1.46, 30.47], [-8.05, 2.94, 30.35], [-8.05, 5.85, 30.34], [-8.08, 4.39, 28.15], [-5.88, 0.0, 28.08], [-5.87, 2.92, 28.08], [-5.87, 1.46, 26.02], [-8.21, 2.91, 25.77], [-8.22, 5.86, 25.77]], "relaxed_positions_A": [[-5.88, 5.84, 6.71], [-4.41, 1.44, 6.7], [-5.88, 2.91, 6.71], [-4.41, 4.37, 6.69], [-4.41, 1.44, 8.81], [-5.88, 2.91, 8.83], [-4.41, 4.37, 8.81], [-5.87, 5.84, 8.82], [-5.87, 2.91, 10.91], [-4.41, 4.37, 10.93], [-5.87, 5.84, 10.91], [-4.41, 1.44, 10.93], [-4.4, 4.37, 13.02], [-5.87, 5.84, 13.02], [-4.4, 1.44, 13.02], [-5.87, 2.91, 13.02], [-5.87, 5.84, 15.09], [-4.4, 1.45, 15.09], [-5.87, 2.91, 15.09], [-4.4, 4.38, 15.09], [-4.4, 1.45, 17.17], [-5.87, 2.92, 17.17], [-4.4, 4.38, 17.17], [-5.87, 5.85, 17.17], [-5.87, 2.92, 19.22], [-4.39, 4.38, 19.23], [-5.87, 5.85, 19.22], [-4.39, 1.45, 19.24], [-4.38, 4.39, 21.29], [-5.87, 5.86, 21.25], [-4.38, 1.46, 21.33], [-5.87, 2.91, 21.25], [-5.87, 5.82, 23.24], [-4.47, 1.46, 23.38], [-5.87, 2.99, 23.24], [-4.45, 4.4, 23.32], [-2.94, 5.84, 6.71], [-1.47, 1.44, 6.7], [-2.94, 2.91, 6.71], [-1.47, 4.37, 6.69], [-1.47, 1.44, 8.81], [-2.94, 2.91, 8.83], [-1.47, 4.37, 8.81], [-2.94, 5.84, 8.82], [-2.94, 2.91, 10.91], [-1.47, 4.37, 10.93], [-2.94, 5.84, 10.91], [-1.47, 1.44, 10.93], [-1.47, 4.37, 13.02], [-2.94, 5.84, 13.02], [-1.47, 1.44, 13.02], [-2.94, 2.91, 13.02], [-2.94, 5.84, 15.09], [-1.47, 1.45, 15.09], [-2.94, 2.91, 15.09], [-1.47, 4.38, 15.09], [-1.47, 1.45, 17.17], [-2.94, 2.92, 17.17], [-1.47, 4.38, 17.17], [-2.94, 5.85, 17.17], [-2.92, 2.92, 19.27], [-1.47, 4.38, 19.28], [-2.92, 5.85, 19.27], [-1.47, 1.45, 19.28], [-1.47, 4.39, 21.42], [-2.92, 5.86, 21.39], [-1.47, 1.46, 21.42], [-2.92, 2.92, 21.39], [-3.0, 5.83, 23.51], [-1.47, 1.46, 23.49], [-3.0, 2.96, 23.51], [-1.47, 4.4, 23.5], [-0.0, 5.84, 6.71], [-7.34, 1.44, 6.7], [-0.0, 2.91, 6.71], [-7.34, 4.37, 6.69], [-7.34, 1.44, 8.81], [-0.0, 2.91, 8.83], [-7.34, 4.37, 8.81], [-0.0, 5.84, 8.82], [-0.0, 2.91, 10.91], [-7.34, 4.37, 10.93], [-0.0, 5.84, 10.91], [-7.34, 1.44, 10.93], [-7.34, 4.37, 13.02], [-8.81, 5.84, 13.02], [-7.34, 1.44, 13.02], [-8.81, 2.91, 13.02], [-8.81, 5.84, 15.09], [-7.34, 1.45, 15.09], [-8.81, 2.91, 15.09], [-7.34, 4.38, 15.09], [-7.34, 1.45, 17.17], [-8.81, 2.92, 17.17], [-7.34, 4.38, 17.17], [-8.81, 5.85, 17.17], [-0.01, 2.92, 19.27], [-7.35, 4.38, 19.23], [-0.01, 5.85, 19.27], [-7.35, 1.45, 19.24], [-7.36, 4.39, 21.29], [-0.01, 5.86, 21.39], [-7.36, 1.46, 21.33], [-0.01, 2.92, 21.39], [-8.74, 5.83, 23.51], [-7.27, 1.46, 23.38], [-8.74, 2.96, 23.51], [-7.3, 4.4, 23.32], [-1.47, 1.46, 43.51], [-3.67, 2.85, 43.57], [-3.67, 0.07, 43.58], [-3.68, 4.39, 41.46], [-1.47, 0.01, 41.41], [-1.47, 2.91, 41.41], [-1.47, 1.46, 39.17], [-3.67, 2.94, 39.19], [-3.67, 5.85, 39.19], [-3.67, 4.39, 36.96], [-1.47, 0.0, 36.96], [-1.47, 2.92, 36.96], [-1.47, 1.46, 34.74], [-3.67, 2.93, 34.74], [-3.67, 5.85, 34.74], [-3.67, 4.39, 32.53], [-1.47, 0.0, 32.53], [-1.47, 2.92, 32.53], [-1.47, 1.46, 30.35], [-3.69, 2.94, 30.29], [-3.69, 5.85, 30.29], [-3.67, 4.39, 28.0], [-1.47, 5.82, 28.2], [-1.47, 2.96, 28.2], [-1.47, 1.46, 26.1], [-3.58, 2.92, 25.76], [-3.57, 5.86, 25.75], [-5.88, 1.46, 43.51], [-8.08, 2.85, 43.57], [-8.08, 0.07, 43.58], [-8.08, 4.39, 41.46], [-5.88, 0.01, 41.41], [-5.88, 2.91, 41.41], [-5.88, 1.46, 39.17], [-8.08, 2.94, 39.19], [-8.08, 5.85, 39.19], [-8.08, 4.39, 36.96], [-5.87, 0.0, 36.96], [-5.87, 2.92, 36.96], [-5.87, 1.46, 34.74], [-8.08, 2.93, 34.74], [-8.08, 5.85, 34.74], [-8.08, 4.39, 32.53], [-5.87, 0.0, 32.53], [-5.87, 2.92, 32.53], [-5.87, 1.46, 30.3], [-8.06, 2.94, 30.29], [-8.06, 5.85, 30.29], [-8.08, 4.39, 28.0], [-5.87, 0.01, 28.04], [-5.87, 2.92, 28.04], [-5.87, 1.47, 25.89], [-8.17, 2.92, 25.76], [-8.17, 5.86, 25.75]], "largest_force_eV_per_A": 0.035}, "run_times": ["structure search with the learned potential PET-MAD and D3 (162 atoms): 332 s on 16 vCPUs (AMD EPYC).", "r²SCAN+rVV10 potentials and edges of a bulk crystal in our DFT code, 2 runs (3 to 4 atoms): 7 to 10 s each on 16 vCPUs (AMD EPYC).", "HSE06 band edges of a bulk crystal in our DFT code, 2 runs (3 to 4 atoms): 6 to 9 s each on 16 vCPUs (AMD EPYC).", "r²SCAN+rVV10 relaxation of a slab in our DFT code (162 atoms): 7,761 s on 16 vCPUs (Intel Xeon).", "r²SCAN+rVV10 relaxation of a slab in our DFT code, 3 runs (54 to 162 atoms): 51 to 4,540 s each on 16 vCPUs (Intel Xeon).", "r²SCAN+rVV10 single point of a slab in our DFT code (162 atoms): 302 s on 60 vCPUs (Intel Xeon).", "r²SCAN+rVV10 single point of a slab in our DFT code, 2 runs (54 to 108 atoms): 19 to 255 s each on 16 vCPUs (AMD EPYC, Intel Xeon)."]}